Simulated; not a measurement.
{"series": "Adsorption of EtSH on bare HfO₂, beyond DFT", "what_changes": "its form and face", "about": "These values are gathered from the members' own records, and the series may have further members that aren't given here. A pair of members is compared in the methods that have both. The methods disagree on it if two put it in opposite orders, each by more than any stated margin, and it's otherwise too close to tell if one is within that margin. Signs are counted likewise. A percentage is null where the mean size is within the margin. Agreement between methods doesn't show that they're right.", "quantities": [{"quantity": "adsorption energy, in eV", "methods_and_checks": ["Plane-wave PAW DFT, with one adsorbate in a periodic slab's cell. A learned potential proposed the poses, r²SCAN+rVV10 relaxed the best, and the other functionals took its lowest structure, which they relaxed again on metals and left as it was elsewhere, so another form may be lower in them. Each value is for the lowest structure found in which the adsorbate stays whole, counted from the clean slab and the free adsorbate, and is negative for binding. A member that reacted in every start, or in effect in its lowest structure, is missing. Reactions weren't searched for and no barrier was calculated, so a member with no remark on a lower product may be only metastable too. Members can also differ in their cell, as each one's coverage shows, and unlike surfaces in their slab's thickness and in how fully they're ended. The methods beyond DFT are single points on r²SCAN+rVV10's structures. The RPA takes the whole slab and PBEsol's orbitals, and rSE adds renormalised single excitations. A CCSD(T)-corrected value is RPA+rSE's on the slab, or failing that r²SCAN+rVV10's, plus CCSD(T)'s difference from it on a capped cluster."], "members": [{"member": "bare monoclinic HfO₂(-111)", "note": "0.8 per nm²; S bonded to the surface's Hf at 2.78 Å, hydrogen-bonded; the search also met a lower product of a reaction, at -1.69 eV in r²SCAN+rVV10; in r²SCAN+rVV10 its class is unchecked against measurements; in RPA+rSE its class is unchecked against measurements", "RPA+rSE": -1.19, "RPA": -0.96, "r²SCAN+rVV10": -1.18, "rev-vdW-DF2": -1.03, "RPBE-D3": -1.0, "HSE06-D3": -1.25, "ωB97M-V": -1.15}, {"member": "bare monoclinic HfO₂(001)", "note": "0.9 per nm²; S bonded to the surface's Hf at 2.72 Å, hydrogen-bonded; counted from a metastable form of the clean slab; the search also met a lower product of a reaction, at -1.99 eV in r²SCAN+rVV10; in r²SCAN+rVV10 its class is unchecked against measurements; in RPA+rSE its class is unchecked against measurements", "RPA+rSE": -1.28, "RPA": -1.08, "r²SCAN+rVV10": -1.28, "rev-vdW-DF2": -1.11, "RPBE-D3": -1.0, "HSE06-D3": -1.34, "ωB97M-V": -1.23}], "agreement": {"margin": 0.05, "all methods": {"on_each_member's_sign": {"agree": 2, "disagree": 0}, "on_each_pair's_order": {"agree": 0, "disagree": 0, "too_close_to_tell": 1}}, "RPA against RPA+rSE": {"on_each_member's_sign": {"agree": 2, "disagree": 0}, "on_each_pair's_order": {"agree": 1, "disagree": 0}, "mean_difference": 0.215, "mean_absolute_difference_as_percent_of_the_mean_size": 17.4, "mean_absolute_difference_in_changes_between_members_as_percent_of_their_mean_size": 33.3}, "r²SCAN+rVV10 against RPA+rSE": {"on_each_member's_sign": {"agree": 2, "disagree": 0}, "on_each_pair's_order": {"agree": 1, "disagree": 0}, "mean_difference": 0.005, "mean_absolute_difference_as_percent_of_the_mean_size": 0.4, "mean_absolute_difference_in_changes_between_members_as_percent_of_their_mean_size": 11.1}, "rev-vdW-DF2 against RPA+rSE": {"on_each_member's_sign": {"agree": 2, "disagree": 0}, "on_each_pair's_order": {"agree": 1, "disagree": 0}, "mean_difference": 0.165, "mean_absolute_difference_as_percent_of_the_mean_size": 13.4, "mean_absolute_difference_in_changes_between_members_as_percent_of_their_mean_size": 11.1}, "RPBE-D3 against RPA+rSE": {"on_each_member's_sign": {"agree": 2, "disagree": 0}, "on_each_pair's_order": {"agree": 0, "disagree": 0, "too_close_to_tell": 1}, "mean_difference": 0.235, "mean_absolute_difference_as_percent_of_the_mean_size": 19.0, "mean_absolute_difference_in_changes_between_members_as_percent_of_their_mean_size": 100.0}, "HSE06-D3 against RPA+rSE": {"on_each_member's_sign": {"agree": 2, "disagree": 0}, "on_each_pair's_order": {"agree": 1, "disagree": 0}, "mean_difference": -0.06, "mean_absolute_difference_as_percent_of_the_mean_size": 4.9, "mean_absolute_difference_in_changes_between_members_as_percent_of_their_mean_size": 0.0}, "ωB97M-V against RPA+rSE": {"on_each_member's_sign": {"agree": 2, "disagree": 0}, "on_each_pair's_order": {"agree": 1, "disagree": 0}, "mean_difference": 0.045, "mean_absolute_difference_as_percent_of_the_mean_size": 3.6, "mean_absolute_difference_in_changes_between_members_as_percent_of_their_mean_size": 11.1}}}]}